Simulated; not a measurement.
{"formula": "K2HfTeSe2", "space_group": "Cmcm", "property": "Bader charges", "method": {"name": "r²SCAN+rVV10, with Bader's analysis of the density", "program": "our DFT code", "known_error": "In our tests on over 100 crystals, our DFT code's and VASP's mean charges of an element differed by 0.01 e in the median, and by about 0.3 e at most, in perchlorates, where our DFT code's match a calculation with all the electrons."}, "notes": ["A Bader charge is not an oxidation state: in a salt it's usually smaller, and in an alloy it also counts how the atoms share the space.", "Our own script averages the atoms' charges, and gives any maximum of the density on a bond between two like atoms of a non-metal or metalloid to those atoms.", "The values leave out spin–orbit coupling.", "The remaining notes are on the crystal's structure and ground state.", "The gap in r²SCAN+rVV10 is typically 20 to 30% too narrow, by our tests."], "structure": {"cell": {"a": 12.028, "b": 9.294, "c": 7.048}, "sites": [["K", "8g", 0.1653, 0.1837, 0.25], ["Hf", "4c", 0, 0.5779, 0.25], ["Te", "4c", 0, 0.8655, 0.25], ["Se", "8e", 0.35, 0, 0]], "relaxed_in": "r²SCAN+rVV10", "starting_structure": "a guess, made by putting other elements into another crystal's structure, and relaxing or resizing it with learned potentials"}, "values": {"mean_charges_e": {"K": 0.82, "Hf": 1.95, "Te": -1.15, "Se": -1.22}, "mean_basin_volumes_Å3": {"K": 23.2, "Hf": 15.2, "Te": 58.7, "Se": 38.3}}, "ground_state": {"method": "r²SCAN+rVV10", "program": "our DFT code", "energy_above_hull_meV_per_atom": 0, "magnetic_order": "none"}, "notes_on_the_results": {"notes": ["The remaining notes are on the crystal's structure and ground state.", "The crystal's relaxation began in space group C2/c with 12 atoms in the primitive cell, and ended within 0.03 Å of the higher symmetry of space group Cmcm."]}, "run_times": {"this_property": ["Our DFT code, r²SCAN+rVV10 single point with Bader charges (12 atoms, 90 k-points): 10 s on 16 vCPUs (AMD EPYC)."]}}